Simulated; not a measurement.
{"material": "I-42d CuGaTe₂(110) on P-3m1 GeSb₄Te₇(0001)", "family": "junctions of semiconductors and insulators", "design": {"substrate": "GeSb4Te7", "film": "CuGaTe2", "fit": 1}, "method": "Our DFT code. r²SCAN+rVV10 with PAW at 480 eV and a dipole correction, on two stoichiometric slabs that meet at one interface, in vacuum. A metal's slab is about 12 Å thick, and another's about 18 to 22 Å, or less in the densest crystals. The learned potential PET-MAD, with D3, thins the strained film, relaxes each slab's far face, and searches the placings of a few stored endings. It moves a magnetic metal, and some other magnets, only as a whole, and those thin as a usual metal does. For up to three pairs of endings, DFT then relaxes up to 6 Å on each side of the interface, with the rest of the film rigid, and the same atoms of each slab alone. The values are those of the pair with the highest work of separation less the cost of its two cuts, which is the potential's less what the bare slabs gain in DFT. Band edges are the unstrained bulk crystals' in HSE06, plus spin–orbit shifts from r²SCAN in VASP where an element is as heavy as Cu (in a magnet, only with Se, Br, Te or I). They are lined up by the atoms' potentials in each slab's middle, and followed to the interface along any field there. Where a metal's carriers enter r²SCAN's own bands, they are read just behind the relaxed atoms. The crystals were relaxed once beforehand in VASP's r²SCAN+rVV10, and PET-MAD ranked their faces.", "check_against_measurements": {"summary": "The valence offsets were compared with published measurements on 103 pairs, whatever face was measured, and the conduction offsets on 40, many of them derived from measured gaps. They were 0.91 and 0.93 eV off (root mean square). Half of the valence offsets were within 0.38 eV, but 19 missed by over 1 eV, and the worst by 3.9 eV. Sorted afterwards, those with a face that is said to be made neutral by a partly filled plane, or with a warning of a field, did no better than predicting no change, and those with a gap of over 6 eV were about 1.2 eV off. The work and the dipole are unchecked. About a fifth of the library was added after this comparison: most of its magnets, ordered alloys and semimetals, every crystal of over 24 atoms, and those with Pr, Nd or a noble gas.", "properties": {"valence offset": {"bar": "missed, with a mean error in a change of 0.92 eV, against a bar of 0.35 and 1.76 for predicting no change", "least_change_taken_as_resolved": "0.95 eV"}, "conduction offset": {"bar": "missed, with a mean error in a change of 0.70 eV, against a bar of 0.35 and 1.42 for predicting no change", "least_change_taken_as_resolved": "0.95 eV"}}}, "known_limit": "Our DFT code often warns that a k-mesh, which is shifted off Γ, lacks the crystal's symmetry. For 107 bulk crystals with that warning, the HSE06 gaps were within 0.1 eV of VASP's. Its effect on the slabs is untested.", "no_result": "The band edges of bulk GeSb₄Te₇ couldn't be calculated, so no DFT was run on the interface. The electrons did not reach self-consistency.", "run_times": ["r²SCAN+rVV10 potentials and edges of a bulk crystal in our DFT code, 2 runs (8 to 12 atoms): 8 to 17 s each on 16 vCPUs (AMD EPYC).", "HSE06 band edges of a bulk crystal in our DFT code, 2 runs (8 to 12 atoms): 24 to 36 s each on 16 vCPUs (AMD EPYC, Intel Xeon).", "structure search with the learned potential PET-MAD and D3 (252 atoms): 439 s on 16 vCPUs (AMD EPYC)."]}